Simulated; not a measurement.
{"formula": "NiRu3P4", "space_group": "Pm", "property": "orbital make-up of the electronic states", "method": {"name": "r²SCAN, with Löwdin's projections of the states", "program": "our DFT code", "known_error": "In our tests on 61 crystals, our DFT code and VASP agreed within 0.05 eV on a centre and 1 point on a share nine times in ten, but another choice of orbitals often changes a share by 10 to 60% of itself, and typically moves a centre by 0.1 eV, or by 0.3 for an early metal's d and 0.7 for a metal's p."}, "notes": ["Our DFT code projects the states on free atoms' orbitals, made orthogonal by Löwdin's method, and our own script averages over energy, so counts and shares are approximate.", "A shell's centre is the mean energy of the middle 80% of its filled states, over all its element's atoms, and its marks are the means around their 10% and 90% points. Its count includes its share of the bonds, so a formally empty shell has one too.", "Energies are from the Fermi level, and states are counted down to −12 eV, or −17 for P 3p. A shell may have gaps between its marks, so its centre is a mean and needn't be a level. Weight in a distant band can pull a mark far out, and the centre too.", "Densities of states are of both spins, and are converged to about 5%, except beside narrow peaks and in dips. Those at the Fermi level are averaged over about 0.1 eV, so beside a steep edge they take in its tail.", "The rest of the states lies in shells that aren't named, such as most elements' outer s, or in no orbital, as between the atoms. Most metals' empty p shells aren't projected on, so their neighbours' counts and shares take in part of that weight."], "structure": {"cell": {"a": 5.313, "b": 3.404, "c": 5.878, "beta": 90.47}, "sites": [["Ni", "1a", 0, 0, 0], ["Ru", "1a", 0.4992, 0, 0.9211], ["Ru", "1b", 0.4846, 0.5, 0.5158], ["Ru", "1b", 0.9851, 0.5, 0.4068], ["P", "1a", 0.2985, 0, 0.2887], ["P", "1a", 0.7941, 0, 0.627], ["P", "1b", 0.1796, 0.5, 0.7933], ["P", "1b", 0.673, 0.5, 0.1354]], "relaxed_in": "r²SCAN", "starting_structure": "a guess, made by putting other elements into another crystal's structure, and relaxing or resizing it with learned potentials"}, "values": {"filled_shells": {"Ni 3d": {"electrons_per_atom": 8.8, "centre_eV": -2.73, "lower_mark_eV": -4.7, "upper_mark_eV": -1.3}, "Ru 4d": {"electrons_per_atom": 7.4, "centre_eV": -3.23, "lower_mark_eV": -6.6, "upper_mark_eV": -0.8}, "P 3p": {"electrons_per_atom": 3.4, "centre_eV": -5.11, "lower_mark_eV": -7.7, "upper_mark_eV": -2.1}}, "states_at_the_fermi_level_per_eV_per_atom": 0.27, "mean_states_per_eV_per_atom_in_ranges_from_the_fermi_level": {"−1.5 to 0 eV": 0.68, "−0.3 to 0 eV": 0.35, "0 to 0.3 eV": 0.26, "0 to 1.5 eV": 0.38}, "shares_at_the_fermi_level_percent": {"Ru 4d": 53, "P 3p": 25, "Ni 3d": 13, "the rest": 9}, "states_at_the_fermi_level_per_eV_per_atom_of_its_element": {"Ni 3d": 0.29, "Ru 4d": 0.38, "P 3p": 0.14}}, "ground_state": {"method": "r²SCAN", "program": "our DFT code", "energy_above_hull_meV_per_atom": 50, "magnetic_order": "none"}, "notes_on_the_results": {"notes": ["Within 1.5 eV of the Fermi level the density of states, per eV and atom and averaged over about 0.1 eV, is highest (1.11) at −1.45 eV. Within 1.5 eV of the Fermi level it is lowest (0.25) at +0.15 eV."]}, "run_times": {"this_property": ["Our DFT code, r²SCAN single point with density of states (8 atoms, 420 k-points, 2,717-point k-mesh for the density of states): 45 s on 16 vCPUs (AMD EPYC)."]}}